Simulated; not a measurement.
{"formula": "NdOsH5", "space_group": "Cmcm", "property": "effective masses", "method": {"name": "r²SCAN without spin–orbit coupling or phonons, as the bare bands' conductivity masses, averaged over each edge's carriers at 300 K", "program": "Our DFT code and BoltzTraP2 26.3.1", "known_error": "We have no test on the edges of a gap that may lie between d levels, whose masses depend strongly on the functional."}, "notes": ["A carrier's mass is the harmonic mean over directions.", "The distance to the next band is the least at one k-point, among the states within 0.1 eV of the edge.", "Spin–orbit coupling on its heavy atoms can change the masses markedly.", "Real 4f levels, which are left out, can lie within the gap, and then take the place of a band edge.", "Coordinates of k are in the reciprocal axes of the conventional cell.", "The remaining notes are on the crystal's structure and ground state.", "Nd is calculated as trivalent, with its 4f electrons held in the core, so their moment and levels are left out. Its PAW file is pslibrary's, regenerated with an added f projector that was set by agreement with VASP.", "The gap in r²SCAN is typically 20 to 30% too narrow, by our tests.", "The ground state's values with spin–orbit coupling are our DFT code's without it, plus the changes that VASP finds in r²SCAN, since our DFT code can't add it with our PAW files that hold 4f electrons in the core."], "structure": {"cell": {"a": 4.937, "b": 8.489, "c": 6.297}, "sites": [["Nd", "4c", 0, 0.3353, 0.25], ["Os", "4a", 0, 0, 0], ["H", "4c", 0, 0.897, 0.25], ["H", "16h", 0.2454, 0.3767, 0.5682]], "relaxed_in": "r²SCAN", "starting_structure": "a guess, made by putting other elements into another crystal's structure, and relaxing or resizing it with learned potentials"}, "values": {"electron_mass_mₑ": 0.74, "electron_masses_by_direction_mₑ": {"along c": 0.31, "along b": 1.7, "along a": 4.2}, "electron_density_of_states_mass_mₑ": 3.1, "effective_density_of_conduction_states_at_300_K_per_cm3": 1.4e+20, "conduction_bottom_at": "near k = (0.15, 0.01, 0.3)", "distance_to_the_next_conduction_band_eV": 0.58, "hole_mass_mₑ": 1.4, "hole_masses_by_direction_mₑ": {"along c": 0.59, "along a": 3.1, "along b": 11}, "hole_density_of_states_mass_mₑ": 5.0, "effective_density_of_valence_states_at_300_K_per_cm3": 2.8e+20, "valence_top_at": "near k = (0, 0, 0.23)", "distance_to_the_next_valence_band_eV": 0.04}, "ground_state": {"method": "r²SCAN", "program": "our DFT code", "energy_above_hull_meV_per_atom": 0, "magnetic_order_without_4f_moments": "none"}, "run_times": {"this_property": ["Our DFT code, r²SCAN single point with band energies, 2 runs (14 atoms, 72 k-points): 9 s (bands at 2 k-points) and 16 s (bands at 81 k-points) on 4 vCPUs (Intel Xeon).", "Our DFT code, r²SCAN single point with band energies, 5 runs (14 atoms, 72 k-points): from 6 s (bands at 150 k-points) to 11 s (bands at 256 k-points) on 16 vCPUs (Intel Xeon), summing to 38 s.", "BoltzTraP2, band interpolation and Boltzmann transport (14 atoms, 4 bands, 732 irreducible k-points): 31 s on 4 vCPUs (Intel Xeon).", "Together these used 14 vCPU-minutes."]}}